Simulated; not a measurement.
{"formula": "La2Pt3Au4", "space_group": "Fmmm", "property": "Bader charges", "method": {"name": "r²SCAN, with Bader's analysis of the density", "program": "our DFT code", "known_error": "In our tests on over 100 crystals, our DFT code's and VASP's mean charges of an element differed by 0.01 e in the median, and by about 0.3 e at most, in perchlorates, where our DFT code's match a calculation with all the electrons."}, "notes": ["Sites are numbered by element in the order of the structure's list, and are given only where an element's atoms differ by 0.05 e or more.", "A Bader charge is not an oxidation state: in a salt it's usually smaller, and in an alloy it also counts how the atoms share the space.", "Our own script averages the atoms' charges, and gives any maximum of the density on a bond between two like atoms of a non-metal or metalloid to those atoms.", "Electrons between the atoms, as in an electride, count as an atom's unless the density has a maximum there.", "The values leave out spin–orbit coupling."], "structure": {"cell": {"a": 5.493, "b": 9.349, "c": 14.06}, "sites": [["La", "8i", 0, 0, 0.3722], ["Pt", "4a", 0, 0, 0], ["Pt", "8e", 0.25, 0.25, 0], ["Au", "16m", 0, 0.1589, 0.1733]], "relaxed_in": "r²SCAN", "starting_structure": "a guess, made by putting other elements into another crystal's structure, and relaxing or resizing it with learned potentials"}, "values": {"mean_charges_e": {"La": 1.7, "Pt": -0.52, "Au": -0.46}, "charges_of_unlike_sites_e": {"Pt1": -0.48, "Pt2": -0.54}, "mean_basin_volumes_Å3": {"La": 19.4, "Pt": 19.0, "Au": 21.2}}, "ground_state": {"method": "r²SCAN", "program": "our DFT code", "energy_above_hull_meV_per_atom": 3, "magnetic_order": "none"}, "run_times": {"this_property": ["Our DFT code, r²SCAN single point with Bader charges (9 atoms, 480 k-points): 28 s on 4 vCPUs (AMD EPYC)."]}}